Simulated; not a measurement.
{"series": "Adsorption of the hydrides of Ge, As, Se and Br on Mo(110), with half a layer of O in threefold hollows (2×1)", "what_changes": "the element", "about": "These values are gathered from the members' own records, and the series may have further members that aren't given here. A pair of members is compared in the methods that have both. The methods disagree on it if two put it in opposite orders, each by more than any stated margin, and it's otherwise too close to tell if one is within that margin. Signs are counted likewise. A percentage is null where the mean size is within the margin. Agreement between methods doesn't show that they're right.", "quantities": [{"quantity": "adsorption energy, in eV", "methods_and_checks": ["Plane-wave PAW DFT, with one adsorbate in a periodic slab's cell. A learned potential proposed the poses, r²SCAN+rVV10 relaxed the best, and the other functionals took its lowest structure, which they relaxed again on metals and left as it was elsewhere, so another form may be lower in them. Each value is for the lowest structure found in which the adsorbate stays whole, counted from the clean slab and the free adsorbate, and is negative for binding. A member that reacted in every start, or in effect in its lowest structure, is missing. Reactions weren't searched for and no barrier was calculated, so a member with no remark on a lower product may be only metastable too. Members can also differ in their cell, as each one's coverage shows, and unlike surfaces in their slab's thickness and in how fully they're ended."], "members": [{"member": "GeH4", "note": "0.9 per nm²; H bonded to the surface's Mo at 1.98 Å; the search also met a lower product of a reaction, at -1.47 eV in r²SCAN+rVV10; its class is unchecked against measurements", "r²SCAN+rVV10": -0.48, "rev-vdW-DF2": -0.41, "vdW-DF2": -0.27, "RPBE": -0.02}, {"member": "AsH3", "note": "0.9 per nm²; As bonded to the surface's Mo at 2.64 Å; the search also met a lower product of a reaction, at -2.09 eV in r²SCAN+rVV10; its class is unchecked against measurements", "r²SCAN+rVV10": -0.89, "rev-vdW-DF2": -0.79, "vdW-DF2": -0.45, "RPBE": -0.2}], "agreement": {"margin": 0.05, "all methods": {"on_each_member's_sign": {"agree": 1, "disagree": 0, "too_close_to_tell": 1}, "on_each_pair's_order": {"agree": 1, "disagree": 0}}, "rev-vdW-DF2 against r²SCAN+rVV10": {"on_each_member's_sign": {"agree": 2, "disagree": 0}, "on_each_pair's_order": {"agree": 1, "disagree": 0}, "mean_difference": 0.085, "mean_absolute_difference_as_percent_of_the_mean_size": 12.4, "mean_absolute_difference_in_changes_between_members_as_percent_of_their_mean_size": 7.3}, "vdW-DF2 against r²SCAN+rVV10": {"on_each_member's_sign": {"agree": 2, "disagree": 0}, "on_each_pair's_order": {"agree": 1, "disagree": 0}, "mean_difference": 0.325, "mean_absolute_difference_as_percent_of_the_mean_size": 47.4, "mean_absolute_difference_in_changes_between_members_as_percent_of_their_mean_size": 56.1}, "RPBE against r²SCAN+rVV10": {"on_each_member's_sign": {"agree": 1, "disagree": 0, "too_close_to_tell": 1}, "on_each_pair's_order": {"agree": 1, "disagree": 0}, "mean_difference": 0.575, "mean_absolute_difference_as_percent_of_the_mean_size": 83.9, "mean_absolute_difference_in_changes_between_members_as_percent_of_their_mean_size": 56.1}}}]}